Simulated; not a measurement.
{"formula": "YGe2", "space_group": "Cmcm", "property": "orbital make-up of the electronic states", "method": {"name": "r²SCAN, with Löwdin's projections of the states", "program": "our DFT code", "known_error": "In our tests on 61 crystals, our DFT code and VASP agreed within 0.05 eV on a centre and 1 point on a share nine times in ten, but another choice of orbitals often changes a share by 10 to 60% of itself, and typically moves a centre by 0.1 eV, or by 0.3 for an early metal's d and 0.7 for a metal's p."}, "notes": ["Our DFT code projects the states on free atoms' orbitals, made orthogonal by Löwdin's method, and our own script averages over energy, so counts and shares are approximate.", "A shell's centre is the mean energy of the middle 80% of its filled states, over all its element's atoms, and its marks are the means around their 10% and 90% points. Its count includes its share of the bonds, so a formally empty shell has one too.", "Energies are from the Fermi level, and states are counted down to −17 eV. A shell may have gaps between its marks, so its centre is a mean and needn't be a level. Weight in a distant band can pull a mark far out, and the centre too.", "Densities of states are of both spins, and are converged to about 5%, except beside narrow peaks and in dips. Those at the Fermi level are averaged over about 0.1 eV, so beside a steep edge they take in its tail.", "The rest of the states lies in shells that aren't named, such as most elements' outer s, or in no orbital, as between the atoms. Most metals' empty p shells aren't projected on, so their neighbours' counts and shares take in part of that weight.", "The d shell of Y is wide enough to take in part of the neighbours' states, so its weight in the filled states and at the Fermi level can be too high."], "structure": {"cell": {"a": 3.992, "b": 16.644, "c": 3.881}, "sites": [["Y", "4c", 0, 0.1068, 0.25], ["Ge", "4c", 0, 0.4526, 0.25], ["Ge", "4c", 0, 0.7455, 0.25]], "relaxed_in": "r²SCAN", "starting_structure": "a guess, made by putting other elements into another crystal's structure, and relaxing or resizing it with learned potentials"}, "values": {"filled_shells": {"Y 4d": {"electrons_per_atom": 2.1, "centre_eV": -2.29, "lower_mark_eV": -8.0, "upper_mark_eV": -0.3}, "Ge 4s": {"electrons_per_atom": 1.4, "centre_eV": -8.12, "lower_mark_eV": -10.7, "upper_mark_eV": -3.9}, "Ge 4p": {"electrons_per_atom": 2.7, "centre_eV": -2.48, "lower_mark_eV": -7.0, "upper_mark_eV": -0.6}}, "states_at_the_fermi_level_per_eV_per_atom": 0.43, "mean_states_per_eV_per_atom_in_ranges_from_the_fermi_level": {"−1.5 to 0 eV": 0.65, "−0.3 to 0 eV": 0.52, "0 to 0.3 eV": 0.35, "0 to 1.5 eV": 0.27}, "shares_at_the_fermi_level_percent": {"Ge 4p": 53, "Y 4d": 42, "Ge 4s": 4, "the rest": 2}, "states_at_the_fermi_level_per_eV_per_atom_of_its_element": {"Y 4d": 0.53, "Ge 4s": 0.023, "Ge 4p": 0.34}}, "ground_state": {"method": "r²SCAN", "program": "our DFT code", "energy_above_hull_meV_per_atom": 33, "magnetic_order": "none"}, "notes_on_the_results": {"notes": ["Within 1.5 eV of the Fermi level the density of states, per eV and atom and averaged over about 0.1 eV, is highest (0.82) at −0.85 eV. Within 1.5 eV of the Fermi level it is lowest (0.19) at +0.85 eV."]}, "run_times": {"this_property": ["Our DFT code, r²SCAN single point with density of states (6 atoms, 9×9×9 k-mesh, 17×17×17 k-mesh for the density of states): 20 s on 16 vCPUs (AMD EPYC)."]}}